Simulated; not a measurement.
{"formula": "Bi8Ti4O21", "space_group": "C2", "property": "effective masses", "method": {"name": "r²SCAN without spin–orbit coupling or phonons, as the bare bands' conductivity masses, averaged over each edge's carriers at 300 K", "program": "The DFT code and BoltzTraP2 26.3.1"}, "notes": ["A carrier's mass is the harmonic mean over directions.", "The distance to the next band is the least at one k-point, among the states within 0.1 eV of the edge.", "Spin–orbit coupling on its heavy atoms can change the masses markedly.", "Values are capped at 50 mₑ. A heavier mass is only rough, and the interpolation's noise can make it far too light.", "Coordinates of k are in the reciprocal axes of the conventional cell.", "The remaining notes are on the crystal's structure and ground state.", "The gap in r²SCAN is typically 20 to 30% too narrow, by our tests."], "caution": "Some of these results are doubtful; see the notes after them.", "structure": {"cell": {"a": 59.196, "b": 5.489, "c": 5.446, "beta": 95.14}, "sites": [["Bi", "4c", 0.0369, 0, 0.0368], ["Bi", "4c", 0.0369, 0.5001, 0.535], ["Bi", "4c", 0.118, 0.4759, 0.5875], ["Bi", "4c", 0.1181, 0.9787, 0.1379], ["Bi", "4c", 0.1612, 0.4806, 0.13], ["Bi", "4c", 0.1613, 0.9791, 0.6786], ["Bi", "4c", 0.2117, 0.5643, 0.7088], ["Bi", "4c", 0.2481, 0.5048, 0.2457], ["Ti", "2a", 0, 0.545, 0], ["Ti", "2b", 0, 0.045, 0.5], ["Ti", "4c", 0.0711, 0.0503, 0.5717], ["Ti", "4c", 0.0711, 0.5501, 0.0669], ["Ti", "4c", 0.2095, 0.0574, 0.2053], ["O", "4c", 0.0051, 0.3325, 0.2596], ["O", "4c", 0.0051, 0.8326, 0.2504], ["O", "4c", 0.0326, 0.097, 0.6012], ["O", "4c", 0.0326, 0.5971, 0.9623], ["O", "4c", 0.0612, 0.3011, 0.2877], ["O", "4c", 0.0613, 0.8011, 0.3315], ["O", "4c", 0.0688, 0.3609, 0.7741], ["O", "4c", 0.0689, 0.8607, 0.8599], ["O", "4c", 0.1004, 0.0623, 0.5383], ["O", "4c", 0.1004, 0.558, 0.1579], ["O", "4c", 0.1395, 0.2545, 0.372], ["O", "4c", 0.1397, 0.2564, 0.8747], ["O", "4c", 0.1396, 0.7561, 0.3965], ["O", "4c", 0.1399, 0.7578, 0.8989], ["O", "4c", 0.1778, 0.5605, 0.7375], ["O", "4c", 0.1805, 0.0643, 0.1012], ["O", "4c", 0.2105, 0.8982, 0.5121], ["O", "4c", 0.2126, 0.3785, 0.3767], ["O", "4c", 0.2216, 0.7943, 0.0211], ["O", "4c", 0.223, 0.28, 0.9474], ["O", "4c", 0.2477, 0.599, 0.662]], "relaxed_in": "r²SCAN", "starting_structure": "a guess, made by putting other elements into another crystal's structure, and relaxing or resizing it with learned potentials"}, "values": {"electron_mass_mₑ": 4.5, "electron_masses_by_direction_mₑ": {"along b": 2.1, "along c": 5.4, "normal to the bc plane": "over 50"}, "electron_density_of_states_mass_mₑ": 4.3, "effective_density_of_conduction_states_at_300_K_per_cm3": 2.3e+20, "conduction_bottom_at": "near k = (0.68, 0.47, −0.5)", "distance_to_the_next_conduction_band_eV": 0.0, "hole_mass_mₑ": 5.2, "hole_masses_by_direction_mₑ": {"along c": 2.8, "along b": 4.6, "normal to the bc plane": "over 50"}, "hole_density_of_states_mass_mₑ": 7.0, "effective_density_of_valence_states_at_300_K_per_cm3": 4.7e+20, "valence_top_at": "near k = (0.27, 0, −0.27)", "distance_to_the_next_valence_band_eV": 0.0}, "ground_state": {"method": "r²SCAN", "program": "dft", "energy_above_hull_meV_per_atom": 5, "magnetic_order": "none"}, "notes_on_the_results": {"notes": ["Electrons, whose edge lies at a point near k = (0.68, 0.47, −0.5): 2.08 mₑ along b, 5.41 along c and over 4100 normal to the bc plane, with a harmonic mean of 4.51. Their density-of-states mass, with all bands and valleys, is 4.35 mₑ. At the edge's own wavevector, the next band lies 0.01 eV higher. Among the states within 0.1 eV of the edge, that vertical distance falls to zero.", "Holes, whose edge lies at a point near k = (0.27, 0, −0.27): 2.75 mₑ along c, 4.62 along b and over 760 normal to the bc plane, with a harmonic mean of 5.16. Their density-of-states mass, with all bands and valleys, is 7.04 mₑ. At the edge's own wavevector, the next band lies 0.20 eV lower. Among the states within 0.1 eV of the edge, that vertical distance falls to zero.", "HSE06 puts the conduction bottom at zone-boundary point k = (0.5, 0.5, −0.5), so the electrons' masses may differ from these.", "HSE06 puts the valence top at zone-boundary point k = (0.5, 0.5, −0.5), so the holes' masses may differ from these."], "on_the_method": {"known_error": "We have no test on bands as narrow as its electrons' and holes', whose masses depend strongly on the functional, and whose real carriers often hop as small polarons."}}, "run_times": {"this_property": ["r²SCAN single point with band energies, 6 runs (66 atoms, 25 k-points): from 28 s (bands at 2 k-points) to 8.1 min (bands at 320 k-points) on 16 vCPUs (AMD EPYC), summing to 30 min.", "BoltzTraP2, band interpolation and Boltzmann transport (66 atoms, 13 bands, 449 irreducible k-points): 5 s on 4 vCPUs (AMD EPYC).", "Together these used 8.0 vCPU-hours."]}}